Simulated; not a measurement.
{"formula": "Y8CoGa3", "space_group": "P6_3mc", "property": "a calculation that gave no result", "of": {"calculation": "a calculation of field gradients", "settings": {"element": "Ga", "spin_orbit": false}}, "method": {"name": "a calculation of field gradients, for the crystal as relaxed in r²SCAN", "program": "dft"}, "notes": ["The remaining notes are on the crystal's structure and ground state.", "r²SCAN can give a metal moments that are too large, or that the real one lacks, and can choose the wrong order."], "structure": {"cell": {"a": 10.016, "c": 7.006}, "sites": [["Y", "2a", 0, 0, 0], ["Y", "2b", "1/3", "2/3", 0.0967], ["Y", "6c", 0.1723, 0.8277, 0.7778], ["Y", "6c", 0.4631, 0.5369, 0.4763], ["Co", "2b", "1/3", "2/3", 0.7117], ["Ga", "6c", 0.1641, 0.8359, 0.2257]], "relaxed_in": "r²SCAN", "starting_structure": "a guess, made by putting other elements into another crystal's structure, and relaxing or resizing it with learned potentials"}, "ground_state": {"method": "r²SCAN", "program": "dft", "energy_above_hull_meV_per_atom": 0, "magnetic_order": "antiferromagnetic"}, "notes_on_the_results": {"notes": ["The electrons settled in another state when they were calculated again."]}, "run_times": {"this_calculation": ["r²SCAN single point with electric field gradients, 4 runs (48 atoms, spin-polarised): from 4.7 min (48 k-points) to 13 min (100 k-points) on 16 vCPUs (AMD EPYC), summing to 36 min.", "r²SCAN single point with electric field gradients (48 atoms, 48 k-points, spin-polarised): 7.8 min on 32 vCPUs (Intel Xeon).", "Together these used 14 vCPU-hours."]}}